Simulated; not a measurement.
{"subject": "Diffusion of Zn in place of Al, with one Al vacancy, along the Σ5 (210)[001] symmetric tilt boundary of Al3Sc (L12)", "series": ["Vacancies, alone or with a guest, diffusing along the Σ5 (210)[001] symmetric tilt boundary of Al3Sc (L12), in which the moving element changes", "Diffusion of Zn in place of Al, with one Al vacancy, along grain boundaries of Al3Sc (L12), in which the boundary changes"], "method": "Plane-wave PAW r²SCAN, at a cutoff of 360 eV, with no spin–orbit coupling, zero-point energy, tunnelling or entropy. The periodic cell has 168 sites and one defect, 9.1 Å from its images. Its size is fixed, as are the atoms at its second boundary, 13.2 Å away. The perfect crystal's cell has 108 sites, and meshes that are about as dense. A learned potential proposed the defect's forms and the hops between them, some of several atoms at once, within about 4.5 Å of the boundary. An optimiser of ours then relaxed on r²SCAN's forces the forms that might be lowest, and the forms and saddles of the lowest routes, aiming at 0.03 eV/Å, on 3 k-points and with a Gaussian smearing of 0.25 eV. Those runs had no spin. It passed by those of the host's hops that the potential, corrected by the case's DFT results, put about 0.3 eV or more under their route's top. Hops in which atoms pass from site to site in a ring round the cell, or that take an antisite about half its width from the rest of the defect, were left out. Each relaxed hop was traced from end to end, in steps that move no atom by more than about 1 Å, so a short one may have no points but its ends and its top. No frequencies were calculated. Each energy is a single point on 18 k-points, with a search for lower electronic states, extrapolated from a smearing of 0.15 eV. There the program solves a few k-points and interpolates to the rest, and the search's trials take a coarser mesh. The other methods are such single points on r²SCAN's deciding structures, on 18 k-points, scaled to their own volume of Al3Sc: PBEsol (300 eV, lengths × 0.9961) and RPBE (300 eV, lengths × 1.0128). Lengths, charges and moments are r²SCAN's. A route is a chain of hops that carries Zn on without end, at least partly along the named direction, and its migration barrier is its highest point over that defect's lowest form. A guest and its vacancy or extra atom travel together, within about half the cell's width, so routes on which they part are left out. Of the host's atoms only Al was sent from site to site, so forms and routes with antisites weren't sought, though any that turned up count. They could raise or lower the barrier. Each migration barrier counts from the lowest state in its own cell, so where the boundary binds the mover it can have a higher one than the crystal and still carry more.", "known_errors": "In random cases without a gap, a second search, twice as hard and on another potential, changed the easiest direction's value by 0.03 eV on average (2% of the mean value), and by over 0.1 eV in 4 of 32, and the other direction's by 0.02 eV on average (1% of the mean value), and by over 0.1 eV in 3 of 32. In tests, mostly of metals' grain boundaries, a new search in a cell of about twice the area changed the easiest direction's value by 0.15 eV on average (8% of the mean value), and by over 0.1 eV in 7 of 12, and the other direction's by 0.13 eV on average (6% of the mean value), and by over 0.1 eV in 3 of 11. One ordered boundary or interface at 0 K isn't a real one, which is more disordered and has many routes. ", "lab_check": "Too few measurements could be compared to pass or fail our migration barriers in conducting compounds. The mean error of r²SCAN was 1.56 eV for 3 loosely measured activation energies of guests in films of TiN (205% of their size, with all of ours too high). Such measurements disagree widely, and a film may have open gaps between its grains.", "clean_boundary": {"method": "r²SCAN", "crystal": "L12", "sigma": 5, "disorientation_deg": 36.87, "energy_J_m2": 0.9, "excess_volume_A": 0.41, "work_of_separation_J_m2": 2.28, "roomiest_hole_radius_A": 2.34, "roomiest_hole_radius_in_the_bulk_A": 2.04, "repeat_in_coincidence_cells": 1, "found_by": "A search of 1,721 trials on interatomic potentials, ranked by the learned PET-MAD, varied the grains' slide, the boundary's number of atoms and its repeat, at the crystal's composition. r²SCAN relaxed the lowest candidates, and this is the lowest of those that ended soundly, or the simplest that ties with it. Another form lies within 3% of its energy."}, "in_the_perfect_crystal": [{"defect": "Zn in place of Al, with one Al vacancy", "searched": {"PET-MAD": {"starts": 30, "forms": 11, "paths": 33}, "r²SCAN": {"forms": 11, "paths": 8, "further_tops_looked_at": 7}}, "forms": [{"form": "A", "Zn": {"neighbours_A": {"Al": [2.86, 2.87, 2.87, 2.87, 2.87, 2.87, 2.88, 2.88], "Sc": [2.9, 2.9, 2.9, 2.91]}, "next_atom_beyond_those_A": 4.08, "Voronoi_volume_A3": 16.9, "from_the_nearest_Al_site_A": 0.0, "Bader_charge_e": -0.78}, "emptiest_Al_site_before_it_was_emptied": {"neighbours_A": {"Sc": [2.89, 2.89, 2.89, 2.89], "Al": [2.89, 2.89, 2.89, 2.89, 2.89, 2.89, 2.89, 2.89]}, "next_atom_beyond_those_A": 4.09, "Voronoi_volume_A3": 17.1}, "nearest_atom_to_that_site_now_A": 2.86, "Zn_to_that_A": 7.64, "over_the_lowest_form_eV": {"r²SCAN": 0.0}}, {"form": "B", "Zn": {"neighbours_A": {"Al": [2.86, 2.87, 2.87, 2.88, 2.88, 2.88, 2.88, 2.88], "Sc": [2.9, 2.9, 2.9, 2.9]}, "next_atom_beyond_those_A": 4.08, "Voronoi_volume_A3": 16.9, "from_the_nearest_Al_site_A": 0.01, "Bader_charge_e": -0.78}, "emptiest_Al_site_before_it_was_emptied": {"neighbours_A": {"Sc": [2.89, 2.89, 2.89, 2.89], "Al": [2.89, 2.89, 2.89, 2.89, 2.89, 2.89, 2.89, 2.89]}, "next_atom_beyond_those_A": 4.09, "Voronoi_volume_A3": 17.1}, "nearest_atom_to_that_site_now_A": 2.86, "Zn_to_that_A": 7.64, "over_the_lowest_form_eV": {"r²SCAN": 0.0}}, {"form": "C", "Zn": {"neighbours_A": {"Al": [2.86, 2.87, 2.87, 2.87, 2.88, 2.88, 2.89, 2.9], "Sc": [2.89, 2.9, 2.9, 2.9]}, "next_atom_beyond_those_A": 4.08, "Voronoi_volume_A3": 16.9, "from_the_nearest_Al_site_A": 0.01, "Bader_charge_e": -0.78}, "emptiest_Al_site_before_it_was_emptied": {"neighbours_A": {"Sc": [2.89, 2.89, 2.89, 2.89], "Al": [2.89, 2.89, 2.89, 2.89, 2.89, 2.89, 2.89, 2.89]}, "next_atom_beyond_those_A": 4.09, "Voronoi_volume_A3": 17.1}, "nearest_atom_to_that_site_now_A": 2.86, "Zn_to_that_A": 6.46, "over_the_lowest_form_eV": {"r²SCAN": 0.02}}, {"form": "D", "Zn": {"neighbours_A": {"Al": [2.84, 2.85, 2.85, 2.85, 2.89, 2.89, 2.89, 2.89], "Sc": [2.89, 2.9, 2.9, 2.9]}, "next_atom_beyond_those_A": 4.03, "Voronoi_volume_A3": 16.8, "from_the_nearest_Al_site_A": 0.04, "Bader_charge_e": -0.78}, "emptiest_Al_site_before_it_was_emptied": {"neighbours_A": {"Sc": [2.89, 2.89, 2.89, 2.89], "Al": [2.89, 2.89, 2.89, 2.89, 2.89, 2.89, 2.89, 2.89]}, "next_atom_beyond_those_A": 4.09, "Voronoi_volume_A3": 17.1}, "nearest_atom_to_that_site_now_A": 2.86, "Zn_to_that_A": 4.12, "over_the_lowest_form_eV": {"r²SCAN": 0.02}}, {"form": "E", "Zn": {"neighbours_A": {"Al": [2.86, 2.87, 2.87, 2.87, 2.87, 2.87, 2.87, 2.89], "Sc": [2.89, 2.9, 2.9, 2.9]}, "next_atom_beyond_those_A": 4.08, "Voronoi_volume_A3": 16.9, "from_the_nearest_Al_site_A": 0.0, "Bader_charge_e": -0.78}, "emptiest_Al_site_before_it_was_emptied": {"neighbours_A": {"Sc": [2.89, 2.89, 2.89, 2.89], "Al": [2.89, 2.89, 2.89, 2.89, 2.89, 2.89, 2.89, 2.89]}, "next_atom_beyond_those_A": 4.09, "Voronoi_volume_A3": 17.1}, "nearest_atom_to_that_site_now_A": 2.86, "Zn_to_that_A": 5.0, "over_the_lowest_form_eV": {"r²SCAN": 0.02}}, {"form": "F", "Zn": {"neighbours_A": {"Al": [2.84, 2.84, 2.85, 2.87, 2.87, 2.87, 2.88], "Sc": [2.89, 2.89, 2.9, 2.9]}, "next_atom_beyond_those_A": 4.07, "Voronoi_volume_A3": 18.1, "from_the_nearest_Al_site_A": 0.0, "Bader_charge_e": -0.79}, "emptiest_Al_site_before_it_was_emptied": {"neighbours_A": {"Sc": [2.89, 2.89, 2.89, 2.89], "Al": [2.89, 2.89, 2.89, 2.89, 2.89, 2.89, 2.89, 2.89]}, "next_atom_beyond_those_A": 4.09, "Voronoi_volume_A3": 17.1}, "nearest_atom_to_that_site_now_A": 2.84, "Zn_to_that_A": 2.89, "over_the_lowest_form_eV": {"r²SCAN": 0.04}}], "main_hops": [{"hop": 1, "between_forms": ["F", "F"], "atoms_that_move_A": [["Zn", 2.88]], "Zn_at_the_top": {"neighbours_A": {"Al": [2.49, 2.49, 2.95, 2.95], "Sc": [2.75, 2.75]}, "next_atom_beyond_those_A": 3.44, "Voronoi_volume_A3": 21.3, "Bader_charge_e": -0.88}, "top_over_its_two_ends_eV": {"r²SCAN": [0.85, 0.85]}, "top_over_the_lowest_form_eV": {"r²SCAN": 0.9}}, {"hop": 2, "between_forms": ["C", "A"], "atoms_that_move_A": [["Al", 2.83]], "Al_at_the_top": {"neighbours_A": {"Al": [2.54, 2.54, 2.94, 2.95], "Sc": [2.78, 2.78]}, "next_atom_beyond_those_A": 3.44, "Voronoi_volume_A3": 21.6, "Bader_charge_e": -0.72}, "top_over_its_two_ends_eV": {"r²SCAN": [1.03, 1.05]}, "top_over_the_lowest_form_eV": {"r²SCAN": 1.05}}, {"hop": 3, "between_forms": ["D", "C"], "atoms_that_move_A": [["Al", 2.83]], "Al_at_the_top": {"neighbours_A": {"Al": [2.54, 2.54, 2.94, 2.95], "Sc": [2.77, 2.77]}, "next_atom_beyond_those_A": 3.44, "Voronoi_volume_A3": 21.6, "Bader_charge_e": -0.73}, "top_over_its_two_ends_eV": {"r²SCAN": [1.04, 1.04]}, "top_over_the_lowest_form_eV": {"r²SCAN": 1.06}}, {"hop": 4, "between_forms": ["D", "F"], "atoms_that_move_A": [["Al", 2.84]], "Al_at_the_top": {"neighbours_A": {"Al": [2.53, 2.53, 2.87], "Sc": [2.8, 2.8], "Zn": [2.93]}, "next_atom_beyond_those_A": 3.49, "Voronoi_volume_A3": 21.6, "Bader_charge_e": -0.71}, "top_over_its_two_ends_eV": {"r²SCAN": [1.06, 1.03]}, "top_over_the_lowest_form_eV": {"r²SCAN": 1.07}}, {"hop": 5, "between_forms": ["E", "one that isn't listed"], "atoms_that_move_A": [["Al", 2.83]], "Al_at_the_top": {"neighbours_A": {"Al": [2.54, 2.54, 2.93, 2.94], "Sc": [2.77, 2.78]}, "next_atom_beyond_those_A": 3.45, "Voronoi_volume_A3": 21.6, "Bader_charge_e": -0.73}, "top_over_the_lowest_form_eV": {"r²SCAN": 1.08}}], "lowest_route_in_any_direction": {"hops_in_a_repeat": 16, "repeat_A": 4.09, "highest_hop": 5, "migration_barrier_eV": {"r²SCAN": 1.08, "PBEsol": 1.03, "RPBE": 0.93}}}], "at_the_boundary": [{"defect": "Zn in place of Al, with one Al vacancy", "searched": {"PET-MAD": {"starts": 131, "forms": 123, "paths": 344}, "r²SCAN": {"forms": 21, "paths": 11}}, "forms": [{"form": "A", "Zn": {"height_A": 1.24, "neighbours_A": {"Al": [2.49, 2.62, 2.66, 2.66, 2.7, 3.27], "Sc": [2.83, 2.87, 2.91, 2.95]}, "next_atom_beyond_those_A": 3.76, "Voronoi_volume_A3": 16.3, "from_the_nearest_Al_site_A": 0.12}, "emptiest_Al_site_before_it_was_emptied": {"height_A": 1.26, "neighbours_A": {"Al": [2.56, 2.69, 2.75, 2.77, 2.77, 3.07], "Sc": [2.85, 2.85, 2.96, 2.96]}, "next_atom_beyond_those_A": 3.89, "Voronoi_volume_A3": 17.1}, "nearest_atom_to_that_site_now_A": 2.3, "Zn_to_that_A": 4.07, "over_the_lowest_form_eV": {"r²SCAN": 0.0}}, {"form": "B", "Zn": {"height_A": 1.27, "neighbours_A": {"Al": [2.5, 2.62, 2.66, 2.68, 2.71, 3.22], "Sc": [2.83, 2.84, 2.91, 2.94]}, "next_atom_beyond_those_A": 3.8, "Voronoi_volume_A3": 16.3, "from_the_nearest_Al_site_A": 0.08}, "emptiest_Al_site_before_it_was_emptied": {"height_A": 0.22, "neighbours_A": {"Al": [2.56, 2.6, 2.69, 2.76, 2.76, 2.86], "Sc": [3.07, 3.07, 3.31, 3.31]}, "next_atom_beyond_those_A": 3.94, "Voronoi_volume_A3": 18.8}, "nearest_atom_to_that_site_now_A": 2.15, "Zn_to_that_A": 4.87, "over_the_lowest_form_eV": {"r²SCAN": 0.03}}, {"form": "C", "Zn": {"height_A": 2.29, "neighbours_A": {"Al": [2.53, 2.64, 2.66, 2.67, 2.68, 3.27], "Sc": [2.88, 2.88, 2.89, 2.89]}, "next_atom_beyond_those_A": 3.77, "Voronoi_volume_A3": 16.4, "from_the_nearest_Al_site_A": 0.08}, "emptiest_Al_site_before_it_was_emptied": {"height_A": 1.26, "neighbours_A": {"Al": [2.56, 2.69, 2.75, 2.77, 2.77, 3.07], "Sc": [2.85, 2.85, 2.96, 2.96]}, "next_atom_beyond_those_A": 3.89, "Voronoi_volume_A3": 17.1}, "nearest_atom_to_that_site_now_A": 2.31, "Zn_to_that_A": 5.15, "over_the_lowest_form_eV": {"r²SCAN": 0.05}}, {"form": "D", "Zn": {"height_A": 0.24, "neighbours_A": {"Al": [2.49, 2.56, 2.62, 2.65, 2.72, 2.79], "Sc": [3.07, 3.07]}, "next_atom_beyond_those_A": 3.39, "Voronoi_volume_A3": 18.2, "from_the_nearest_Al_site_A": 0.06}, "emptiest_Al_site_before_it_was_emptied": {"height_A": 0.22, "neighbours_A": {"Al": [2.56, 2.6, 2.69, 2.76, 2.76, 2.86], "Sc": [3.07, 3.07, 3.31, 3.31]}, "next_atom_beyond_those_A": 3.94, "Voronoi_volume_A3": 18.8}, "nearest_atom_to_that_site_now_A": 2.16, "Zn_to_that_A": 4.1, "over_the_lowest_form_eV": {"r²SCAN": 0.1}}, {"form": "E", "Zn": {"height_A": 0.18, "neighbours_A": {"Al": [2.51, 2.6, 2.72, 2.73, 2.78, 2.79], "Sc": [3.07, 3.07]}, "next_atom_beyond_those_A": 3.33, "Voronoi_volume_A3": 18.4, "from_the_nearest_Al_site_A": 0.05}, "emptiest_Al_site_before_it_was_emptied": {"height_A": 0.22, "neighbours_A": {"Al": [2.56, 2.6, 2.69, 2.76, 2.76, 2.86], "Sc": [3.07, 3.07, 3.31, 3.31]}, "next_atom_beyond_those_A": 3.94, "Voronoi_volume_A3": 18.8}, "nearest_atom_to_that_site_now_A": 2.17, "Zn_to_that_A": 4.55, "over_the_lowest_form_eV": {"r²SCAN": 0.24}}, {"form": "F", "Zn": {"height_A": 0.15, "neighbours_A": {"Al": [2.5, 2.71, 2.75, 2.76, 2.78], "Sc": [3.04, 3.04]}, "next_atom_beyond_those_A": 3.39, "Voronoi_volume_A3": 21.3, "from_the_nearest_Al_site_A": 0.13}, "emptiest_Al_site_before_it_was_emptied": {"height_A": 1.26, "neighbours_A": {"Al": [2.56, 2.69, 2.75, 2.77, 2.77, 3.07], "Sc": [2.85, 2.85, 2.96, 2.96]}, "next_atom_beyond_those_A": 3.89, "Voronoi_volume_A3": 17.1}, "nearest_atom_to_that_site_now_A": 2.43, "Zn_to_that_A": 2.43, "over_the_lowest_form_eV": {"r²SCAN": 0.25}}, {"form": "G", "Zn": {"height_A": 1.19, "neighbours_A": {"Al": [2.74, 2.75, 2.76, 2.76, 2.81], "Sc": [2.84, 2.84, 2.92, 2.92]}, "next_atom_beyond_those_A": 3.81, "Voronoi_volume_A3": 19.0, "from_the_nearest_Al_site_A": 0.09}, "emptiest_Al_site_before_it_was_emptied": {"height_A": 0.22, "neighbours_A": {"Al": [2.56, 2.6, 2.69, 2.76, 2.76, 2.86], "Sc": [3.07, 3.07, 3.31, 3.31]}, "next_atom_beyond_those_A": 3.94, "Voronoi_volume_A3": 18.8}, "nearest_atom_to_that_site_now_A": 2.06, "Zn_to_that_A": 2.47, "over_the_lowest_form_eV": {"r²SCAN": 0.28}}, {"form": "H", "Zn": {"height_A": 0.41, "neighbours_A": {"Al": [2.46, 2.69, 2.7, 2.79, 2.8, 3.23, 3.24], "Sc": [2.72, 2.75, 2.8]}, "next_atom_beyond_those_A": 3.81, "Voronoi_volume_A3": 17.1, "from_the_nearest_Al_site_A": 2.13}, "emptiest_Al_site_before_it_was_emptied": {"height_A": 0.22, "neighbours_A": {"Al": [2.56, 2.6, 2.69, 2.76, 2.76, 2.86], "Sc": [3.07, 3.07, 3.31, 3.31]}, "next_atom_beyond_those_A": 3.94, "Voronoi_volume_A3": 18.8}, "nearest_atom_to_that_site_now_A": 2.14, "Zn_to_that_A": 2.14, "over_the_lowest_form_eV": {"r²SCAN": 0.32}}, {"form": "I", "Zn": {"height_A": 0.24, "neighbours_A": {"Al": [2.54, 2.55, 2.65, 2.7, 2.76, 2.79], "Sc": [3.04, 3.05, 3.14]}, "next_atom_beyond_those_A": 3.32, "Voronoi_volume_A3": 17.9, "from_the_nearest_Al_site_A": 0.04}, "emptiest_Al_site_before_it_was_emptied": {"height_A": 1.93, "neighbours_A": {"Al": [2.76, 2.76, 2.77, 2.77, 2.89, 2.89, 2.98, 2.98], "Sc": [2.94, 2.95, 3.11, 3.24]}, "next_atom_beyond_those_A": 4.09, "Voronoi_volume_A3": 17.5}, "nearest_atom_to_that_site_now_A": 2.27, "Zn_to_that_A": 4.87, "over_the_lowest_form_eV": {"r²SCAN": 0.73}}], "main_hops": [{"hop": 1, "between_forms": ["D", "H"], "atoms_that_move_A": [["Zn", 2.16]], "Zn_at_the_top": {"height_A": 0.2, "neighbours_A": {"Al": [2.45, 2.48, 2.51, 2.77], "Sc": [2.76, 2.88, 2.97]}, "next_atom_beyond_those_A": 3.34, "Voronoi_volume_A3": 18.2}, "top_over_its_two_ends_eV": {"r²SCAN": [0.39, 0.17]}, "top_over_the_lowest_form_eV": {"r²SCAN": 0.49}}, {"hop": 2, "between_forms": ["G", "F"], "atoms_that_move_A": [["Zn", 2.35]], "Zn_at_the_top": {"height_A": 0.52, "neighbours_A": {"Al": [2.53, 3.18], "Sc": [2.83, 2.83, 3.08, 3.08]}, "next_atom_beyond_those_A": 3.41, "Voronoi_volume_A3": 22.9}, "top_over_its_two_ends_eV": {"r²SCAN": [0.47, 0.5]}, "top_over_the_lowest_form_eV": {"r²SCAN": 0.75}}, {"hop": 3, "between_forms": ["one that isn't listed", "G"], "atoms_that_move_A": [["Al", 2.18]], "Al_at_the_top": {"height_A": 0.18, "neighbours_A": {"Al": [2.52, 2.55, 2.57, 2.8], "Sc": [2.78, 2.89, 3.01]}, "next_atom_beyond_those_A": 3.32, "Voronoi_volume_A3": 18.9}, "top_over_the_lowest_form_eV": {"r²SCAN": 0.8}}, {"hop": 4, "between_forms": ["one that isn't listed", "I"], "atoms_that_move_A": [["Al", 2.23]], "Al_at_the_top": {"height_A": 0.71, "neighbours_A": {"Al": [2.58, 2.66, 2.79, 3.06, 3.14], "Sc": [2.8, 2.92]}, "next_atom_beyond_those_A": 3.3, "Voronoi_volume_A3": 20.9}, "top_over_the_lowest_form_eV": {"r²SCAN": 0.85}}, {"hop": 5, "between_forms": ["E", "I"], "atoms_that_move_A": [["Al", 2.23]], "Al_at_the_top": {"height_A": 0.78, "neighbours_A": {"Al": [2.62, 2.69, 2.77, 3.05, 3.17], "Sc": [2.84, 2.94]}, "next_atom_beyond_those_A": 3.35, "Voronoi_volume_A3": 21.2}, "top_over_its_two_ends_eV": {"r²SCAN": [0.63, 0.14]}, "top_over_the_lowest_form_eV": {"r²SCAN": 0.87}}], "lowest_route_along_[001]": {"hops_in_a_repeat": 10, "repeat_A": {"[001]": 4.09, "[1-20]": 0.0}, "highest_hop": 5, "migration_barrier_eV": {"r²SCAN": 0.87, "PBEsol": 0.68, "RPBE": 0.67}}, "lowest_route_along_[1-20]": {"hops_in_a_repeat": 36, "repeat_A": {"[001]": 0.0, "[1-20]": 9.14}, "highest_hop": 5, "migration_barrier_eV": {"r²SCAN": 0.87, "PBEsol": 0.68, "RPBE": 0.67}}}], "result": {"in the perfect crystal": {"migration_barrier_eV": {"r²SCAN": 1.08, "PBEsol": 1.03, "RPBE": 0.93}}, "along [001]": {"migration_barrier_eV": {"r²SCAN": 0.87, "PBEsol": 0.68, "RPBE": 0.67}}, "along [1-20]": {"migration_barrier_eV": {"r²SCAN": 0.87, "PBEsol": 0.68, "RPBE": 0.67}}, "segregation_energy_eV_negative_if_bound": {"r²SCAN": -1.18, "PBEsol": -1.21, "RPBE": -0.99}, "easiest_top_over_the_lowest_state_in_the_perfect_crystal_eV": {"r²SCAN": -0.31, "PBEsol": -0.53, "RPBE": -0.33}, "easiest_direction_less_the_perfect_crystal_eV": {"r²SCAN": -0.21, "PBEsol": -0.35, "RPBE": -0.27}, "agreement": "The methods agree on the sign. In r²SCAN, PBEsol and RPBE the migration barrier is lower along the boundary. They span 0.14 eV, or 40% of the largest.", "with_the_segregation_energy_counted": {"about": "That difference plus the segregation energy is the change in the activation energy of the flux that this defect carries, while it's dilute and in equilibrium with the perfect crystal. A strongly bound one soon fills its sites, and then gains less. Another defect may carry more.", "easiest_direction_less_the_perfect_crystal_eV": {"r²SCAN": -1.39, "PBEsol": -1.56, "RPBE": -1.26}, "agreement": "The methods agree on the sign. In r²SCAN, PBEsol and RPBE that flux has a lower activation energy along the boundary. They span 0.30 eV, or 19% of the largest."}, "log10_rates": {"about": "The common logarithm of (kT/h) exp(−E/kT), per second, with that migration barrier as E. The prefactor is assumed, and entropies and correlation are left out, so it may be off by a few powers of ten. It's for a defect that is already there.", "at_100_C": {"easiest direction": {"r²SCAN": 1.1, "PBEsol": 3.7, "RPBE": 3.8, "spread": 2.7}, "perfect crystal": {"r²SCAN": -1.7, "PBEsol": -1.0, "RPBE": 0.3, "spread": 2.0}}, "at_400_C": {"easiest direction": {"r²SCAN": 6.6, "PBEsol": 8.1, "RPBE": 8.1, "spread": 1.5}, "perfect crystal": {"r²SCAN": 5.1, "PBEsol": 5.4, "RPBE": 6.2, "spread": 1.1}}}}, "structures": {"of": "Zn in place of Al, with one Al vacancy, at the boundary, relaxed in r²SCAN", "cell_A": [[12.2598, 0.0, 0.0], [0.0, 9.1379, 0.0], [0.0, 0.0, 26.415]], "boundary_at_z_A": 13.21, "symbols": "Sc Sc Sc Sc Sc Sc Al Al Al Al Al Al Al Al Al Al Al Al Al Al Al Al Al Al Sc Sc Sc Sc Sc Sc Sc Sc Sc Sc Sc Sc Sc Sc Sc Sc Sc Sc Sc Sc Sc Sc Sc Sc Sc Sc Sc Sc Sc Sc Sc Sc Sc Sc Sc Sc Al Al Al Al Al Al Al Al Al Al Al Al Al Al Al Al Al Al Al Al Al Al Al Al Al Al Al Al Al Al Al Al Al Al Al Al Al Al Al Al Al Al Al Al Al Al Al Al Al Al Al Al Al Al Al Al Al Al Al Al Al Al Al Al Al Al Al Al Al Al Al Al Al Al Al Al Al Al Al Al Al Al Al Al Al Al Al Al Al Al Al Al Al Al Al Al Al Al Al Al Al Al Al Al Al Al Zn", "lowest_form_A": [[0.0, 8.48, 0.87], [0.0, 3.91, 25.54], [4.09, 8.48, 0.87], [4.09, 3.91, 25.54], [8.17, 8.48, 0.87], [8.17, 3.91, 25.54], [2.04, 1.54, 0.22], [2.04, 4.02, 1.26], [0.0, 2.27, 1.93], [0.0, 6.84, 24.49], [2.04, 8.59, 25.15], [2.04, 6.11, 26.2], [6.13, 1.54, 0.22], [6.13, 4.02, 1.26], [4.09, 2.27, 1.93], [4.09, 6.84, 24.49], [6.13, 8.59, 25.15], [6.13, 6.11, 26.2], [10.22, 1.54, 0.22], [10.22, 4.02, 1.26], [8.17, 2.27, 1.93], [8.17, 6.84, 24.49], [10.22, 8.59, 25.15], [10.22, 6.11, 26.2], [0.0, 5.02, 2.99], [0.0, 1.37, 4.77], [0.0, 6.84, 6.62], [0.0, 3.17, 8.48], [0.01, 8.65, 10.33], [-0.01, 5.22, 12.31], [-0.0, 0.74, 14.06], [0.01, 4.16, 16.12], [0.0, 7.79, 17.91], [0.0, 2.32, 19.79], [0.0, 5.98, 21.65], [0.0, 0.47, 23.43], [4.09, 5.02, 2.99], [4.09, 1.37, 4.77], [4.09, 6.85, 6.63], [4.09, 3.17, 8.48], [4.11, 8.64, 10.4], [4.08, 5.18, 12.3], [4.08, 0.76, 14.06], [4.09, 4.16, 16.11], [4.09, 7.79, 17.9], [4.09, 2.32, 19.79], [4.09, 5.98, 21.65], [4.09, 0.46, 23.43], [8.17, 5.02, 2.99], [8.17, 1.38, 4.77], [8.16, 6.85, 6.62], [8.17, 3.16, 8.48], [8.13, 8.65, 10.36], [8.18, 5.18, 12.31], [8.18, 0.75, 14.07], [8.17, 4.17, 16.13], [8.16, 7.79, 17.9], [8.17, 2.32, 19.79], [8.17, 5.98, 21.65], [8.17, 0.46, 23.43], [2.04, 6.92, 2.26], [2.04, 0.46, 2.87], [0.0, 7.79, 3.84], [2.04, 3.19, 3.9], [2.04, 5.92, 4.83], [2.05, 8.68, 5.68], [-0.0, 4.1, 5.72], [2.05, 2.27, 6.64], [0.01, 0.44, 7.55], [2.05, 5.01, 7.58], [2.05, 7.77, 8.44], [2.05, 1.34, 9.39], [-0.01, 5.9, 9.38], [2.05, 4.07, 10.36], [2.05, 6.71, 10.93], [0.02, 2.3, 11.29], [2.03, 3.06, 13.02], [2.05, 7.71, 13.32], [2.05, 5.23, 14.41], [0.01, 6.93, 15.08], [2.04, 2.25, 15.46], [2.05, 8.72, 16.02], [-0.0, 1.39, 17.02], [2.05, 5.98, 17.04], [2.05, 3.26, 17.99], [2.05, 0.49, 18.83], [0.0, 5.06, 18.88], [2.05, 6.89, 19.78], [0.0, 8.71, 20.68], [2.04, 4.14, 20.74], [2.04, 1.38, 21.58], [2.04, 7.79, 22.52], [-0.0, 3.24, 22.57], [2.04, 5.04, 23.54], [2.04, 2.36, 24.15], [6.13, 6.92, 2.26], [6.13, 0.46, 2.87], [4.09, 7.79, 3.84], [6.13, 3.19, 3.9], [6.13, 5.92, 4.83], [6.13, 8.68, 5.68], [4.09, 4.1, 5.73], [6.13, 2.25, 6.65], [4.09, 0.44, 7.57], [6.13, 5.01, 7.58], [6.12, 7.79, 8.46], [6.12, 1.35, 9.44], [4.09, 5.9, 9.38], [6.12, 4.08, 10.35], [6.13, 6.68, 10.94], [4.09, 2.27, 11.32], [6.12, 2.96, 12.99], [6.12, 7.8, 13.25], [6.13, 5.23, 14.36], [4.11, 6.94, 15.03], [6.13, 2.25, 15.44], [6.13, 8.73, 15.99], [4.09, 1.39, 17.01], [6.13, 5.98, 17.02], [6.13, 3.26, 17.98], [6.13, 0.49, 18.83], [4.09, 5.07, 18.87], [6.13, 6.89, 19.78], [4.09, 8.71, 20.68], [6.13, 4.14, 20.74], [6.13, 1.38, 21.58], [6.13, 7.79, 22.51], [4.09, 3.24, 22.57], [6.13, 5.04, 23.54], [6.13, 2.36, 24.15], [10.22, 6.92, 2.26], [10.22, 0.46, 2.87], [8.17, 7.79, 3.84], [10.22, 3.19, 3.9], [10.22, 5.92, 4.83], [10.21, 8.68, 5.68], [8.17, 4.1, 5.73], [10.21, 2.27, 6.63], [8.16, 0.44, 7.56], [10.21, 5.01, 7.57], [10.21, 7.77, 8.43], [10.21, 1.34, 9.35], [8.18, 5.9, 9.38], [10.21, 4.07, 10.36], [10.2, 6.74, 10.94], [8.15, 2.28, 11.31], [10.2, 0.63, 11.96], [10.23, 3.08, 13.0], [10.22, 7.66, 13.37], [10.21, 5.2, 14.44], [8.14, 6.93, 15.05], [10.21, 2.26, 15.46], [10.21, 8.72, 16.03], [8.17, 1.39, 17.01], [10.21, 5.98, 17.05], [10.22, 3.26, 17.99], [10.22, 0.49, 18.83], [8.17, 5.07, 18.88], [10.21, 6.89, 19.78], [8.17, 8.71, 20.68], [10.22, 4.14, 20.74], [10.22, 1.38, 21.58], [10.21, 7.79, 22.52], [8.17, 3.24, 22.57], [10.21, 5.04, 23.54], [10.22, 2.36, 24.15], [2.06, 0.67, 11.96]], "top_of_the_easiest_route_A": [[0.0, 8.48, 0.87], [0.0, 3.91, 25.54], [4.09, 8.48, 0.87], [4.09, 3.91, 25.54], [8.17, 8.48, 0.87], [8.17, 3.91, 25.54], [2.04, 1.54, 0.22], [2.04, 4.02, 1.26], [0.0, 2.27, 1.93], [0.0, 6.84, 24.49], [2.04, 8.59, 25.15], [2.04, 6.11, 26.2], [6.13, 1.54, 0.22], [6.13, 4.02, 1.26], [4.09, 2.27, 1.93], [4.09, 6.84, 24.49], [6.13, 8.59, 25.15], [6.13, 6.11, 26.2], [10.22, 1.54, 0.22], [10.22, 4.02, 1.26], [8.17, 2.27, 1.93], [8.17, 6.84, 24.49], [10.22, 8.59, 25.15], [10.22, 6.11, 26.2], [0.0, 5.01, 2.99], [0.0, 1.37, 4.76], [0.0, 6.83, 6.64], [0.01, 3.16, 8.51], [-0.02, 8.64, 10.33], [-0.07, 5.03, 12.26], [-0.11, 0.92, 14.06], [0.02, 4.17, 16.09], [0.02, 7.8, 17.92], [0.01, 2.33, 19.78], [0.0, 5.98, 21.64], [0.0, 0.47, 23.43], [4.08, 5.01, 2.99], [4.08, 1.37, 4.77], [4.07, 6.84, 6.64], [4.07, 3.16, 8.52], [4.07, 8.64, 10.31], [4.19, 5.09, 12.3], [4.18, 0.75, 14.08], [4.09, 4.16, 16.13], [4.07, 7.8, 17.89], [4.08, 2.32, 19.78], [4.08, 5.98, 21.65], [4.09, 0.47, 23.43], [8.17, 5.01, 2.99], [8.17, 1.37, 4.76], [8.17, 6.84, 6.62], [8.16, 3.16, 8.46], [8.18, 8.64, 10.25], [8.16, 5.21, 12.34], [8.17, 0.71, 14.08], [8.19, 4.17, 16.16], [8.18, 7.79, 17.93], [8.18, 2.33, 19.8], [8.18, 5.98, 21.65], [8.17, 0.47, 23.43], [2.04, 6.91, 2.26], [2.04, 0.45, 2.87], [0.0, 7.78, 3.85], [2.04, 3.19, 3.9], [2.04, 5.91, 4.84], [2.04, 8.67, 5.69], [-0.0, 4.09, 5.73], [2.04, 2.26, 6.65], [0.01, 0.43, 7.55], [2.04, 4.99, 7.58], [2.03, 7.74, 8.5], [2.03, 1.33, 9.43], [0.05, 5.9, 9.44], [2.05, 4.09, 10.42], [2.02, 6.81, 11.33], [0.03, 2.23, 11.32], [2.02, 0.35, 12.16], [2.07, 5.16, 14.28], [0.61, 7.31, 13.98], [2.07, 2.27, 15.39], [2.01, 8.71, 15.91], [0.02, 1.39, 16.99], [2.04, 6.01, 16.96], [2.05, 3.27, 17.96], [2.05, 0.49, 18.81], [0.02, 5.08, 18.85], [2.05, 6.89, 19.77], [0.01, 8.71, 20.68], [2.04, 4.15, 20.74], [2.04, 1.38, 21.58], [2.04, 7.79, 22.51], [0.0, 3.25, 22.57], [2.04, 5.04, 23.54], [2.04, 2.37, 24.15], [6.13, 6.91, 2.26], [6.13, 0.45, 2.87], [4.08, 7.78, 3.85], [6.12, 3.19, 3.9], [6.12, 5.91, 4.83], [6.12, 8.67, 5.67], [4.08, 4.09, 5.74], [6.11, 2.27, 6.62], [4.06, 0.44, 7.55], [6.11, 5.0, 7.59], [6.12, 7.76, 8.42], [6.12, 1.34, 9.34], [4.03, 5.9, 9.45], [6.13, 4.06, 10.35], [6.13, 6.75, 10.95], [4.04, 2.22, 11.34], [6.15, 0.55, 11.94], [6.15, 3.01, 13.01], [6.11, 7.61, 13.41], [6.15, 5.15, 14.46], [4.04, 6.9, 15.03], [6.16, 2.27, 15.48], [6.14, 8.72, 16.06], [4.08, 1.4, 17.0], [6.12, 5.99, 17.05], [6.13, 3.27, 18.01], [6.13, 0.49, 18.83], [4.07, 5.08, 18.87], [6.12, 6.89, 19.78], [4.08, 8.71, 20.68], [6.13, 4.15, 20.75], [6.13, 1.38, 21.59], [6.13, 7.79, 22.52], [4.08, 3.24, 22.57], [6.13, 5.04, 23.54], [6.13, 2.37, 24.15], [10.22, 6.91, 2.26], [10.22, 0.45, 2.87], [8.17, 7.78, 3.84], [10.22, 3.18, 3.89], [10.22, 5.91, 4.83], [10.22, 8.67, 5.67], [8.17, 4.1, 5.72], [10.22, 2.27, 6.62], [8.17, 0.44, 7.52], [10.22, 5.0, 7.58], [10.22, 7.75, 8.42], [10.22, 1.34, 9.33], [8.17, 5.88, 9.38], [10.19, 4.06, 10.34], [10.21, 6.72, 10.95], [8.16, 2.28, 11.27], [10.18, 0.62, 11.93], [10.14, 3.05, 13.04], [10.27, 7.67, 13.4], [10.28, 5.23, 14.44], [8.19, 6.91, 15.11], [10.18, 2.28, 15.5], [10.24, 8.72, 16.05], [8.18, 1.38, 17.04], [10.24, 6.0, 17.05], [10.23, 3.28, 18.01], [10.23, 0.5, 18.83], [8.18, 5.07, 18.89], [10.23, 6.89, 19.78], [8.18, 8.71, 20.69], [10.22, 4.15, 20.75], [10.22, 1.38, 21.58], [10.22, 7.79, 22.52], [8.18, 3.24, 22.58], [10.22, 5.04, 23.54], [10.22, 2.37, 24.15], [2.05, 2.98, 12.97]]}, "run_times": ["search for forms and paths on the learned potential PET-MAD (167 atoms): 2,351 s on 16 vCPUs (AMD EPYC).", "force constants on the learned potential PET-MAD, from which DFT's optimiser starts, 9 runs (167 atoms): 49 to 276 s each on 8 vCPUs (AMD EPYC, Intel Xeon).", "r²SCAN relaxations of forms, paths and saddles in the DFT code, 9 runs (167 atoms): 9 to 81 s each on one H100.", "search for forms and paths on the learned potential PET-MAD, 8 runs (107 to 167 atoms): 2 to 444 s each on 8 vCPUs (AMD EPYC, Intel Xeon).", "r²SCAN single point, with a search for lower electronic states, in the DFT code, 14 runs (167 atoms): 26 to 41 s each on one H100.", "PBEsol stresses of the perfect crystal, for its lattice, in the DFT code (4 atoms): 5 s on 16 vCPUs (AMD EPYC).", "PBEsol single point, with a search for lower electronic states, in the DFT code, 4 runs (167 atoms): 17 to 19 s each on one H100.", "RPBE stresses of the perfect crystal, for its lattice, in the DFT code (4 atoms): 5 s on 16 vCPUs (AMD EPYC).", "RPBE single point, with a search for lower electronic states, in the DFT code, 4 runs (167 atoms): 18 to 33 s each on one H100.", "r²SCAN single point, with a search for lower electronic states, in the DFT code (168 atoms): 477 s on 16 vCPUs (Intel Xeon).", "PBEsol single point, with a search for lower electronic states, in the DFT code (168 atoms): 15 s on one H200.", "RPBE single point, with a search for lower electronic states, in the DFT code (168 atoms): 15 s on one H200.", "r²SCAN relaxations of forms, paths and saddles in the DFT code, 15 runs (107 atoms): 155 to 383 s each on 8 vCPUs (AMD EPYC 9755).", "r²SCAN single point, with a search for lower electronic states, in the DFT code, 12 runs (107 to 108 atoms): 246 to 373 s each on 8 vCPUs (AMD EPYC 9755, Intel Xeon).", "PBEsol single point, with a search for lower electronic states, in the DFT code, 5 runs (107 to 108 atoms): 85 to 96 s each on 8 vCPUs (AMD EPYC, AMD EPYC 9755).", "RPBE single point, with a search for lower electronic states, in the DFT code, 5 runs (107 to 108 atoms): 90 to 120 s each on 8 vCPUs (AMD EPYC, AMD EPYC 9755)."]}